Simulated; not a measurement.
{"formula": "ZrAgSi", "space_group": "P-6m2", "property": "plasma frequency and Fermi velocity", "method": {"name": "r²SCAN", "program": "The DFT code and BoltzTraP2 26.3.1", "known_error": "In our tests on 28 metals, its plasma frequencies missed the measured ones by 13% in the median and were mostly too high, most of all in the magnets Fe and FeSn, at 1.7 and 2.6 times the measured."}, "notes": ["BoltzTraP2 interpolated the bands from 297 irreducible k-points. The sums over the Fermi surface are at 300 K, without spin–orbit coupling. The plasma frequency is Drude's, unscreened. All electrons are taken to have one mean free path λ, which isn't calculated. Correlations that make electrons heavier are left out."], "caution": "The crystal's structure or ground state is in some doubt; see the notes after the results.", "structure": {"cell": {"a": 4.332, "c": 3.23}, "sites": [["Zr", "1a", 0, 0, 0], ["Ag", "1d", "1/3", "2/3", 0.5], ["Si", "1f", "2/3", "1/3", 0.5]], "relaxed_in": "r²SCAN", "starting_structure": "a guess, made by putting other elements into a known structure and scaling its cell"}, "values": {"plasma_frequency_eV": 2.61, "rms_fermi_velocity_1e5_m_per_s": 2.86, "resistivity_times_mean_free_path_1e-16_ohm_m2": 22.4, "lowest_plasma_frequency_eV": 2.28, "highest_plasma_frequency_eV": 3.17, "resistivity_times_mean_free_path_along_best_axis_1e-16_ohm_m2": 13.5, "resistivity_times_mean_free_path_along_worst_axis_1e-16_ohm_m2": 33.6}, "ground_state": {"method": "r²SCAN", "program": "dft", "energy_above_hull_meV_per_atom": 314, "magnetic_order": "none"}, "notes_on_the_results": {"notes": ["The plasma frequency is 2.28 eV in the ab plane and 3.17 along c, with a root mean square of 2.61. On their own k-mesh, these sums have 0.56 states per eV and atom at the Fermi level.", "The resistivity times λ is 33.6 × 10⁻¹⁶ Ω m² in the ab plane and 13.5 along c, with a harmonic mean of 22.4.", "The remaining notes are on the crystal's structure and ground state.", "The crystal's relaxation moved far from the starting structure.", "Another structure of this formula, one built by analogy with a form of ZrCuSi, in space group Pnma, lies 140 meV per atom below the crystal."]}, "run_times": {"this_property": ["r²SCAN single point with band energies, 3 runs (3 atoms, 972 k-points): from 7 s (bands at 128 k-points) to 9 s (bands at 320 k-points) on 4 vCPUs (AMD EPYC), summing to 25 s.", "BoltzTraP2, band interpolation and Boltzmann transport, 2 runs (3 atoms, 4 bands): 5 s (128 irreducible k-points) and 5 s (297 irreducible k-points) on 4 vCPUs (Intel Xeon).", "Together these used 2.3 vCPU-minutes."]}}